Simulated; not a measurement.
{"formula": "SrY4Si3O13", "space_group": "P6_3", "property": "dielectric response", "method": {"name": "r²SCAN perturbation theory, at 0 K", "program": "dft", "known_error": "In our tests against measurements, in r²SCAN, electronic permittivities of main-group and closed-shell compounds were typically 4% too high (65 crystals)."}, "notes": ["The indices and the reflectance, at normal incidence, hold well below the gap and above the vibrations, and the polarisability is by Clausius and Mossotti's relation. A single permittivity is a mean over directions, and the single index and the reflectance follow from the mean electronic permittivity. The principal indices are listed lowest first, and the birefringence is their spread.", "Tensors have x along a and y in the plane of a and b, and a Born tensor is that of the atom at its site's listed position, with a row for each direction of the field. An element's sites are numbered in the structure's order.", "The listed frequencies are harmonic, at Γ and transverse, with each degenerate set given once, and a negative one is imaginary. Stability away from Γ wasn't calculated.", "The remaining notes are on the crystal's structure and ground state.", "The gap in r²SCAN is typically 20 to 30% too narrow, by our tests."], "caution": "Some of these results are doubtful; see the notes after them.", "structure": {"cell": {"a": 9.363, "c": 6.901}, "sites": [["Sr", "2b", "1/3", "2/3", -0.0001], ["Y", "2b", "1/3", "2/3", 0.5007], ["Y", "6c", 0.0052, 0.2368, 0.752], ["Si", "6c", 0.0254, 0.3932, 0.2482], ["O", "2a", 0, 0, 0.2385], ["O", "6c", 0.0796, 0.3227, 0.4335], ["O", "6c", 0.0994, 0.3447, 0.0618], ["O", "6c", 0.1171, 0.5929, 0.2739], ["O", "6c", 0.1726, 0.6944, 0.7284]], "relaxed_in": "r²SCAN", "starting_structure": "a guess, made by putting other elements into another crystal's structure, and relaxing or resizing it with learned potentials"}, "values": {"static_permittivity": null, "electronic_permittivity": 3.39, "ionic_permittivity": null, "refractive_index": 1.84, "principal_refractive_indices": [1.83, 1.845, 1.845], "birefringence": 0.016, "reflectance_below_the_gap": 0.087, "electronic_polarisability_Å3_per_formula_unit": 27.7, "static_permittivity_tensor": null, "electronic_permittivity_tensor": [[3.4, 0, 0], [0, 3.4, 0], [0, 0, 3.35]], "born_charges_e": [{"site": "Sr", "mean": 2.49, "tensor": [[2.41, -0.03, 0], [0.03, 2.41, 0], [0, 0, 2.65]]}, {"site": "Y1", "mean": 3.89, "tensor": [[3.78, -0.07, 0], [0.07, 3.78, 0], [0, 0, 4.1]]}, {"site": "Y2", "mean": 3.79, "tensor": [[3.79, -0.13, -0.05], [-0.14, 3.81, 0.05], [-0.04, 0.02, 3.77]]}, {"site": "Si", "mean": 3.06, "tensor": [[3.15, 0.13, 0.05], [-0.03, 3.2, 0.11], [0.13, 0.18, 2.84]]}, {"site": "O1", "mean": -2.4, "tensor": [[-2.96, 0.06, 0], [-0.06, -2.96, 0], [0, 0, -1.27]]}, {"site": "O2", "mean": -2.04, "tensor": [[-1.82, 0.14, -0.07], [0.2, -1.78, 0.29], [-0.07, 0.22, -2.53]]}, {"site": "O3", "mean": -2.01, "tensor": [[-1.81, 0.14, 0.07], [0.18, -1.73, -0.27], [0.07, -0.22, -2.48]]}, {"site": "O4", "mean": -2.07, "tensor": [[-2.01, 0.16, -0.16], [0.23, -2.57, -0.15], [-0.19, -0.17, -1.64]]}, {"site": "O5", "mean": -2.05, "tensor": [[-2.61, -0.13, 0.33], [-0.15, -1.76, 0.01], [0.32, 0.02, -1.79]]}], "infrared_active_frequencies_cm-1": [-12, 118, 123, 130, 140, 145, 178, 192, 194, 217, 221, 225, 240, 246, 253, 262, 270, 278, 306, 323, 332, 395, 408, 430, 462, 469, 498, 524, 528, 538, 549, 553, 860, 867, 890, 897, 935, 937, 972, 980], "permittivity_that_each_adds": null, "other_optical_frequencies_cm-1": [80, 116, 118, 132, 144, 149, 167, 173, 181, 203, 216, 218, 235, 236, 248, 257, 264, 264, 283, 302, 306, 320, 329, 390, 393, 416, 447, 468, 491, 525, 529, 554, 561, 582, 860, 871, 904, 916, 925, 934, 958, 1030], "highest_polar_longitudinal_frequency_cm-1": 1017}, "ground_state": {"method": "r²SCAN", "program": "dft", "energy_above_hull_meV_per_atom": 0, "magnetic_order": "none"}, "notes_on_the_results": {"notes": ["The static permittivity is too unsure to count as a result. A polar vibration, at 12i cm⁻¹, is too near zero to tell whether the crystal would distort, since for such a vibration a real frequency under 24 cm⁻¹ can't be told from an imaginary one. From the electrons and the real vibrations alone, the static permittivity would be 11.8 in the plane of a and b and 11.6 along c, with a mean of 11.7. That leaves out a polar vibration that came out imaginary or at zero, so a real crystal's value may be far higher for a field along that vibration's dipole.", "The lowest optical vibration's kinetic energy is 47% Y and 43% O, and the highest one's 56% O and 44% Si.", "By site, the lowest vibration's kinetic energy is 34% Y1, 26% O2 and 12% Y2."]}, "run_times": {"this_property": ["r²SCAN DFPT Γ-point phonons, permittivity and Born charges with their ground state (42 atoms, 36 k-points, further k-points of its own for the field's response): 2.4 min on 16 vCPUs (AMD EPYC)."]}}